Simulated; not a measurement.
{"material": "P-4m2 InGaP₂(112) [zincblende (110)] on F-43m AlAs(110)", "family": "junctions of semiconductors and insulators", "design": {"substrate": "AlAs", "film": "InGaP2", "fit": 1}, "method": "One abrupt interface between two stoichiometric slabs in vacuum, at 0 K, with the film strained to the substrate. Indices are on the axes of each space group's standard setting. Each crystal was relaxed beforehand in r²SCAN+rVV10 in VASP. The learned potential PET-MAD ranked its faces and endings, and with D3 chose the arrangement, and but for magnetic metals and some other magnets set the film's thinning and inner displacements and each slab's far face, which DFT holds as they are. r²SCAN+rVV10 in our DFT code (PAW, 480 eV, dipole correction) relaxed up to 6 Å on each side of the interface, and the same atoms of each slab alone, for up to three pairs of endings. The values are those of the pair with the highest work of separation less the cost of its two cuts, which is the potential's less what the bare slabs gain in DFT. Band edges are those of the unstrained bulk crystals in HSE06, plus any spin–orbit shift from r²SCAN in VASP, lined up by the atoms' potentials in each slab's middle, and followed to the interface along any field there.", "check_against_measurements": {"summary": "The valence offsets were compared with published measurements on 103 pairs, whatever face was measured, and the conduction offsets on 40, many of them derived from measured gaps. They were 0.91 and 0.93 eV off (root mean square). Half of the valence offsets were within 0.38 eV, but 19 missed by over 1 eV, and the worst by 3.9 eV. Sorted afterwards, those with a face that is said to be made neutral by a partly filled plane, or with a warning of a field, did no better than predicting no change, and those with a gap of over 6 eV were about 1.2 eV off. The work and the dipole are unchecked. About a fifth of the library was added after this comparison: most of its magnets, ordered alloys and semimetals, every crystal of over 24 atoms, and those with Pr, Nd or a noble gas.", "properties": {"valence offset": {"bar": "missed, with a mean error in a change of 0.92 eV, against a bar of 0.35 and 1.76 for predicting no change", "least_change_taken_as_resolved": "0.95 eV"}, "conduction offset": {"bar": "missed, with a mean error in a change of 0.70 eV, against a bar of 0.35 and 1.42 for predicting no change", "least_change_taken_as_resolved": "0.95 eV"}}}, "known_limit": "Our DFT code often warns that a k-mesh, which is shifted off Γ, lacks the crystal's symmetry. For 107 bulk crystals with that warning, the HSE06 gaps were within 0.1 eV of VASP's. Its effect on the slabs is untested.", "warnings": ["InGaP₂ is a small ordered cell, which stands for a crystal whose mixed atoms are usually disordered. Its gap and band edges may differ from a random one's by a few tenths of an eV.", "Nothing tests how far the two crystals would react in time, or whether this interface could be grown. Other faces, endings or oxygen contents can give very different values."], "substrate": {"formula": "AlAs", "space_group": "F-43m", "lattice_lengths_A": [5.667, 5.667, 5.667], "face": "(110)", "cells_in_the_ending": 1, "outer_planes_before_relaxing": "AlAs, AlAs at 2.0 Å", "on_the_relaxed_bare_face": "each element's outermost atom lies at a depth of 0.0 Å for As and 0.7 Å for Al", "hse06_gap_eV": 1.98, "r2scan_rvv10_gap_without_spin_orbit_coupling_eV": 1.76, "spin_orbit_coupling_included": true, "bare_ionisation_energy_eV": 5.74, "bare_electron_affinity_eV": 3.76}, "film": {"formula": "InGaP2", "space_group": "P-4m2", "lattice_lengths_A": [3.985, 3.985, 5.709], "face": "(112)", "cells_in_the_ending": 1, "outer_planes_before_relaxing": "InGaP₂, InGaP₂ at 2.1 Å", "on_the_relaxed_bare_face": "each element's outermost atom lies at a depth of 0.0 Å for P, 0.7 Å for In and 0.8 Å for Ga", "note": "The lattice lengths are the unstrained crystal's, and the bare levels the strained film's.", "hse06_gap_eV": 1.78, "r2scan_rvv10_gap_without_spin_orbit_coupling_eV": 1.39, "spin_orbit_coupling_included": true, "bare_ionisation_energy_eV": 5.57, "bare_electron_affinity_eV": 3.79}, "fit": "1 cell of InGaP₂(112) on 2 of AlAs(110), with [1-10] along [001], in 45.4 Å² and 80 atoms; the film is strained by +0.6% and −0.1% in the plane and −0.1% along its normal", "values": {"valence_offset_eV": 0.2, "conduction_offset_eV": 0.01, "work_of_separation_J_per_m2": 1.94, "shortest_distance_across_A": 2.36, "interface_dipole_eV": 0.03, "alignment": "between types I and II, as the two conduction edges are nearly level"}, "standard_errors": {}, "definitions": {"valence_offset_eV": "The film's valence edge less the substrate's.", "conduction_offset_eV": "The film's conduction edge less the substrate's.", "work_of_separation_J_per_m2": "The energy to part the interface into two relaxed slabs, with the film still strained.", "shortest_distance_across_A": "The shortest distance between an atom of the substrate and one of the film.", "interface_dipole_eV": "How far joining raises the film's levels against the substrate's, from where a common vacuum level puts them."}, "search": ["the learned potential PET-MAD, with D3's dispersion, relaxed 32 placings, and has a work of separation of 1.91 J/m² for this one", "AlAs ends, before relaxing and in one cell of its face, in AlAs, AlAs at 2.0 Å", "InGaP₂ ends, before relaxing and in one cell of its face, in InGaP₂, InGaP₂ at 2.1 Å", "InGaP₂'s indices are on its ordered cell's axes, and its (112) is the (110) face of its parent zincblende"], "other_endings": [], "bonding": "shortest distance across 2.36 Å (P–Al, the film's atom first); contacts within 1.17 times their covalent radii and 0.7 Å of both atoms' shortest: P–Al 4.4 per nm² at 2.36 Å, Ga–As 2.2 per nm² at 2.47 Å, In–As 2.2 per nm² at 2.60 Å", "structure": {"cell_A": [[0.0, 5.667, 0.0], [-8.015, 0.0, 0.0], [0.0, 0.0, 51.84]], "symbols": "Al As Al As Al As Al As Al As Al As Al As Al As Al As Al As Al As Al As Al As Al As Al As Al As Al As Al As P In Ga P P In Ga P P In Ga P P In Ga P P In Ga P P In Ga P P In Ga P P In Ga P P In Ga P P In Ga P P In Ga P", "substrate_atoms": 36, "positions_from_the_learned_potential_A": [[-4.01, 5.24, 7.36], [-2.01, 4.08, 6.68], [-2.0, 2.85, 8.8], [-4.01, 1.43, 8.92], [-4.01, 5.65, 10.92], [-2.0, 4.22, 10.88], [-2.0, 2.83, 12.9], [-4.01, 1.42, 12.9], [-4.01, 0.0, 14.91], [-2.0, 4.25, 14.91], [-2.0, 2.83, 16.91], [-4.01, 1.42, 16.91], [-4.01, 5.66, 18.9], [-2.0, 4.26, 18.91], [-2.01, 2.82, 20.89], [-4.0, 1.41, 20.91], [-3.96, 0.0, 22.91], [-2.0, 4.19, 22.91], [-0.0, 5.24, 7.36], [-6.01, 4.08, 6.68], [-6.01, 2.85, 8.8], [-0.0, 1.43, 8.92], [-8.01, 5.65, 10.92], [-6.01, 4.22, 10.88], [-6.01, 2.83, 12.9], [0.0, 1.42, 12.9], [0.0, 0.0, 14.91], [-6.01, 4.25, 14.91], [-6.01, 2.83, 16.91], [-8.01, 1.42, 16.91], [-8.01, 0.01, 18.91], [-6.01, 4.25, 18.9], [-6.01, 2.84, 20.89], [-0.01, 1.42, 20.92], [-0.04, 5.65, 22.91], [-6.01, 4.33, 22.83], [-4.35, 1.27, 45.16], [-2.19, 2.36, 44.49], [-6.28, 2.33, 44.43], [-0.12, 1.05, 45.01], [-6.32, 4.14, 42.95], [-4.22, 5.57, 42.99], [-0.21, 5.56, 42.92], [-2.13, 4.16, 42.77], [-0.28, 1.31, 40.97], [-6.19, 2.71, 40.85], [-2.21, 2.72, 40.85], [-4.11, 1.27, 40.82], [-2.27, 4.15, 38.96], [-0.17, 5.56, 38.88], [-4.18, 5.57, 38.88], [-6.1, 4.14, 38.8], [-4.24, 1.32, 36.96], [-2.15, 2.73, 36.88], [-6.16, 2.73, 36.87], [-0.06, 1.31, 36.79], [-6.22, 4.15, 34.96], [-4.12, 5.56, 34.88], [-0.12, 5.57, 34.87], [-2.04, 4.14, 34.79], [-0.18, 1.32, 32.96], [-6.1, 2.73, 32.88], [-2.1, 2.73, 32.87], [-4.01, 1.31, 32.79], [-2.16, 4.15, 30.95], [-0.06, 5.56, 30.87], [-4.08, 5.57, 30.87], [-5.99, 4.14, 30.79], [-4.15, 1.31, 28.96], [-2.05, 2.73, 28.88], [-6.06, 2.73, 28.88], [-7.98, 1.32, 28.78], [-6.13, 4.14, 26.98], [-4.04, 5.57, 26.86], [-0.02, 5.56, 26.87], [-1.94, 4.16, 26.8], [-0.1, 1.25, 24.91], [-6.06, 2.74, 24.88], [-1.97, 2.73, 24.9], [-3.92, 1.38, 24.82]], "relaxed_positions_A": [[-4.01, 5.24, 7.36], [-2.01, 4.08, 6.68], [-2.0, 2.85, 8.8], [-4.01, 1.43, 8.92], [-4.01, 5.65, 10.92], [-2.0, 4.22, 10.88], [-2.0, 2.83, 12.9], [-4.01, 1.42, 12.9], [-4.01, 0.0, 14.91], [-2.0, 4.25, 14.91], [-2.0, 2.83, 16.91], [-4.01, 1.42, 16.91], [-4.01, 5.66, 18.9], [-2.0, 4.26, 18.91], [-2.01, 2.82, 20.89], [-4.0, 1.41, 20.91], [-3.96, 0.0, 22.91], [-2.0, 4.19, 22.91], [-0.0, 5.24, 7.36], [-6.01, 4.08, 6.68], [-6.01, 2.85, 8.8], [-0.0, 1.43, 8.92], [-8.01, 5.65, 10.92], [-6.01, 4.22, 10.88], [-6.01, 2.83, 12.9], [0.0, 1.42, 12.9], [0.0, 0.0, 14.91], [-6.01, 4.25, 14.91], [-6.01, 2.83, 16.91], [-8.01, 1.42, 16.91], [-8.01, 0.01, 18.91], [-6.01, 4.25, 18.9], [-6.01, 2.84, 20.89], [-0.01, 1.42, 20.92], [-0.04, 5.65, 22.91], [-6.01, 4.33, 22.83], [-4.35, 1.27, 45.16], [-2.19, 2.36, 44.49], [-6.28, 2.33, 44.43], [-0.12, 1.05, 45.01], [-6.32, 4.14, 42.95], [-4.22, 5.57, 42.99], [-0.21, 5.56, 42.92], [-2.13, 4.16, 42.77], [-0.28, 1.31, 40.97], [-6.19, 2.71, 40.85], [-2.21, 2.72, 40.85], [-4.11, 1.27, 40.82], [-2.27, 4.15, 38.96], [-0.17, 5.56, 38.88], [-4.18, 5.57, 38.88], [-6.1, 4.14, 38.8], [-4.24, 1.32, 36.96], [-2.15, 2.73, 36.88], [-6.16, 2.73, 36.87], [-0.06, 1.31, 36.79], [-6.22, 4.15, 34.96], [-4.12, 5.56, 34.88], [-0.12, 5.57, 34.87], [-2.04, 4.14, 34.79], [-0.18, 1.32, 32.96], [-6.1, 2.73, 32.88], [-2.1, 2.73, 32.87], [-4.01, 1.31, 32.79], [-2.16, 4.15, 30.95], [-0.06, 5.56, 30.87], [-4.08, 5.57, 30.87], [-5.99, 4.14, 30.79], [-4.15, 1.31, 28.96], [-2.05, 2.73, 28.88], [-6.06, 2.73, 28.88], [-7.98, 1.32, 28.78], [-6.13, 4.14, 26.98], [-4.04, 5.57, 26.86], [-0.02, 5.56, 26.87], [-1.94, 4.16, 26.8], [-0.1, 1.25, 24.91], [-6.06, 2.74, 24.88], [-1.97, 2.73, 24.9], [-3.92, 1.38, 24.82]], "largest_force_eV_per_A": 0.059}, "run_times": ["structure search with the learned potential PET-MAD and D3 (80 atoms): 170 s on 16 vCPUs (AMD EPYC).", "r²SCAN+rVV10 potentials and edges of a bulk crystal in our DFT code, 2 runs (2 to 4 atoms): 4 to 5 s each on 16 vCPUs (AMD EPYC).", "HSE06 band edges of a bulk crystal in our DFT code, 2 runs (2 to 4 atoms): 6 to 8 s each on 16 vCPUs (AMD EPYC).", "r²SCAN+rVV10 relaxation of a slab in our DFT code, 3 runs (36 to 80 atoms): 23 to 100 s each on 16 vCPUs (AMD EPYC, Intel Xeon).", "r²SCAN+rVV10 single point of a slab in our DFT code, 3 runs (36 to 80 atoms): 21 to 113 s each on 16 vCPUs (AMD EPYC, Intel Xeon)."]}